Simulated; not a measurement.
{"series": "The ideal strength of zinc-blende crystals in compression along [1 1 0]", "what_changes": "the crystal", "about": "These values are gathered from the members' own records, and the series may have further members that aren't given here. A pair of members is compared in the methods that have both. The methods disagree on it if two put it in opposite orders, each by more than any stated margin, and it's otherwise too close to tell if one is within that margin. Signs are counted likewise. A percentage is null where the mean size is within the margin. Agreement between methods doesn't show that they're right.", "quantities": [{"quantity": "the peak stress, in GPa", "methods_and_checks": ["The ideal strength is the first peak of the true stress against the engineering strain, along a path that keeps the cell's periodicity and the symmetry that the load leaves. It is an upper bound for a crystal with no defects, and real ones usually fail far below it. Each functional followed its own path in VASP 6.6.1 (a patched build), but any value of HSE06's is an estimate from a single point. Values of this sort haven't been checked against measurements."], "members": [{"member": "zinc-blende BAs", "note": "HSE06's estimate is rough, since on its coarser k-mesh the same estimate of r²SCAN's own stress is 5% off.", "r2SCAN": 81.0, "PBEsol": 68.9, "RPBE": 71.6, "HSE06": 83.8}, {"member": "zinc-blende AlAs", "note": "In r²SCAN the path becomes unstable at about 13.0% strain and 20.9 GPa, which is 72% of its highest stress, by a long elastic wave that runs along about (0, 0, 1) in x, y and z and moves the atoms along (0, 1, 0). Beyond that the crystal would leave this path. It may fail there, or turn into a less symmetric form that carries more, which wasn't followed. HSE06's estimate is rough, since on its coarser k-mesh the same estimate of r²SCAN's own stress is 20% off.", "r2SCAN": 28.9, "PBEsol": 21.3, "RPBE": 23.5, "HSE06": 29.1}, {"member": "zinc-blende SiC", "note": "In r²SCAN the path becomes unstable at about 13.7% strain and 97.9 GPa, which is 69% of its highest stress, by a long elastic wave that runs along about (0, 0, 1) in x, y and z and moves the atoms along (0, 1, 0). Beyond that the crystal would leave this path. It may fail there, or turn into a less symmetric form that carries more, which wasn't followed.", "r2SCAN": 142.2, "PBEsol": 118.7, "RPBE": 120.3, "HSE06": 147.0}, {"member": "zinc-blende GaAs", "note": "In r²SCAN the path becomes unstable at about 15.0% strain and 25.1 GPa, which is 94% of its highest stress, by a long elastic wave that runs along about (0, 0, 1) in x, y and z and moves the atoms along (0, 1, 0). Beyond that the crystal would leave this path. It may fail there, or turn into a less symmetric form that carries more, which wasn't followed. HSE06's estimate is rough, since on its coarser k-mesh the same estimate of r²SCAN's own stress is 27% off.", "r2SCAN": 26.5, "PBEsol": 20.6, "RPBE": 20.5, "HSE06": 27.5}, {"member": "zinc-blende GaSb", "note": "HSE06's estimate is rough, since on its coarser k-mesh the same estimate of r²SCAN's own stress is 31% off.", "r2SCAN": 16.0, "PBEsol": 12.3, "RPBE": 11.8, "HSE06": 16.4}, {"member": "zinc-blende CdTe", "note": "In r²SCAN the path becomes unstable at about 11.3% strain and 5.56 GPa, which is 39% of its highest stress, by a long elastic wave that runs along about (0, 0, 1) in x, y and z and moves the atoms along (0, 1, 0). Beyond that the crystal would leave this path. It may fail there, or turn into a less symmetric form that carries more, which wasn't followed.", "r2SCAN": 14.2, "PBEsol": 11.3, "RPBE": 10.6, "HSE06": 14.3}, {"member": "zinc-blende InP", "note": "In r²SCAN the path becomes unstable at about 12.9% strain and 15.3 GPa, which is 64% of its highest stress, by a long elastic wave that runs along about (0, 0, 1) in x, y and z and moves the atoms along (0, 1, 0). Beyond that the crystal would leave this path. It may fail there, or turn into a less symmetric form that carries more, which wasn't followed. HSE06's estimate is rough, since on its coarser k-mesh the same estimate of r²SCAN's own stress is 19% off.", "r2SCAN": 23.8, "PBEsol": 18.8, "RPBE": 19.3, "HSE06": 26.0}, {"member": "zinc-blende InAs", "note": "In r²SCAN the path becomes unstable at about 12.8% strain and 12.6 GPa, which is 73% of its highest stress, by a long elastic wave that runs along about (0, 0, 1) in x, y and z and moves the atoms along (0, 1, 0). Beyond that the crystal would leave this path. It may fail there, or turn into a less symmetric form that carries more, which wasn't followed. HSE06's estimate is rough, since on its coarser k-mesh the same estimate of r²SCAN's own stress is 19% off.", "r2SCAN": 17.2, "PBEsol": 13.2, "RPBE": 12.5, "HSE06": 18.9}], "agreement": {"margin": 0.2, "all methods": {"on_each_member's_sign": {"agree": 8, "disagree": 0}, "on_each_pair's_order": {"agree": 28, "disagree": 0}}, "PBEsol against r2SCAN": {"on_each_member's_sign": {"agree": 8, "disagree": 0}, "on_each_pair's_order": {"agree": 28, "disagree": 0}, "mean_difference": -8.09, "mean_absolute_difference_as_percent_of_the_mean_size": 18.5, "mean_absolute_difference_in_changes_between_members_as_percent_of_their_mean_size": 15.7}, "RPBE against r2SCAN": {"on_each_member's_sign": {"agree": 8, "disagree": 0}, "on_each_pair's_order": {"agree": 28, "disagree": 0}, "mean_difference": -7.46, "mean_absolute_difference_as_percent_of_the_mean_size": 17.1, "mean_absolute_difference_in_changes_between_members_as_percent_of_their_mean_size": 12.7}, "HSE06 against r2SCAN": {"on_each_member's_sign": {"agree": 8, "disagree": 0}, "on_each_pair's_order": {"agree": 28, "disagree": 0}, "mean_difference": 1.65, "mean_absolute_difference_as_percent_of_the_mean_size": 3.8, "mean_absolute_difference_in_changes_between_members_as_percent_of_their_mean_size": 4.1}}}, {"quantity": "the strain at the peak, in per cent", "methods_and_checks": ["The ideal strength is the first peak of the true stress against the engineering strain, along a path that keeps the cell's periodicity and the symmetry that the load leaves. It is an upper bound for a crystal with no defects, and real ones usually fail far below it. Each functional followed its own path in VASP 6.6.1 (a patched build), but any value of HSE06's is an estimate from a single point. Values of this sort haven't been checked against measurements."], "members": [{"member": "zinc-blende BAs", "note": "HSE06's estimate is rough, since on its coarser k-mesh the same estimate of r²SCAN's own stress is 5% off.", "r2SCAN": 18.0, "PBEsol": 18.0, "RPBE": 18.0}, {"member": "zinc-blende AlAs", "note": "In r²SCAN the path becomes unstable at about 13.0% strain and 20.9 GPa, which is 72% of its highest stress, by a long elastic wave that runs along about (0, 0, 1) in x, y and z and moves the atoms along (0, 1, 0). Beyond that the crystal would leave this path. It may fail there, or turn into a less symmetric form that carries more, which wasn't followed. HSE06's estimate is rough, since on its coarser k-mesh the same estimate of r²SCAN's own stress is 20% off.", "r2SCAN": 18.0, "PBEsol": 16.0, "RPBE": 17.3}, {"member": "zinc-blende SiC", "note": "In r²SCAN the path becomes unstable at about 13.7% strain and 97.9 GPa, which is 69% of its highest stress, by a long elastic wave that runs along about (0, 0, 1) in x, y and z and moves the atoms along (0, 1, 0). Beyond that the crystal would leave this path. It may fail there, or turn into a less symmetric form that carries more, which wasn't followed.", "r2SCAN": 20.0, "PBEsol": 20.0, "RPBE": 20.0}, {"member": "zinc-blende GaAs", "note": "In r²SCAN the path becomes unstable at about 15.0% strain and 25.1 GPa, which is 94% of its highest stress, by a long elastic wave that runs along about (0, 0, 1) in x, y and z and moves the atoms along (0, 1, 0). Beyond that the crystal would leave this path. It may fail there, or turn into a less symmetric form that carries more, which wasn't followed. HSE06's estimate is rough, since on its coarser k-mesh the same estimate of r²SCAN's own stress is 27% off.", "r2SCAN": 16.6, "PBEsol": 16.0, "RPBE": 16.0}, {"member": "zinc-blende GaSb", "note": "HSE06's estimate is rough, since on its coarser k-mesh the same estimate of r²SCAN's own stress is 31% off.", "r2SCAN": 14.6, "PBEsol": 14.0, "RPBE": 15.0}, {"member": "zinc-blende CdTe", "note": "In r²SCAN the path becomes unstable at about 11.3% strain and 5.56 GPa, which is 39% of its highest stress, by a long elastic wave that runs along about (0, 0, 1) in x, y and z and moves the atoms along (0, 1, 0). Beyond that the crystal would leave this path. It may fail there, or turn into a less symmetric form that carries more, which wasn't followed.", "r2SCAN": 22.0, "PBEsol": 21.0, "RPBE": 22.0}, {"member": "zinc-blende InP", "note": "In r²SCAN the path becomes unstable at about 12.9% strain and 15.3 GPa, which is 64% of its highest stress, by a long elastic wave that runs along about (0, 0, 1) in x, y and z and moves the atoms along (0, 1, 0). Beyond that the crystal would leave this path. It may fail there, or turn into a less symmetric form that carries more, which wasn't followed. HSE06's estimate is rough, since on its coarser k-mesh the same estimate of r²SCAN's own stress is 19% off.", "r2SCAN": 19.0, "PBEsol": 18.0, "RPBE": 18.8}, {"member": "zinc-blende InAs", "note": "In r²SCAN the path becomes unstable at about 12.8% strain and 12.6 GPa, which is 73% of its highest stress, by a long elastic wave that runs along about (0, 0, 1) in x, y and z and moves the atoms along (0, 1, 0). Beyond that the crystal would leave this path. It may fail there, or turn into a less symmetric form that carries more, which wasn't followed. HSE06's estimate is rough, since on its coarser k-mesh the same estimate of r²SCAN's own stress is 19% off.", "r2SCAN": 18.0, "PBEsol": 16.6, "RPBE": 17.0}], "agreement": {"margin": 2.0, "all methods": {"on_each_member's_sign": {"agree": 8, "disagree": 0}, "on_each_pair's_order": {"agree": 10, "disagree": 0, "too_close_to_tell": 18}}, "PBEsol against r2SCAN": {"on_each_member's_sign": {"agree": 8, "disagree": 0}, "on_each_pair's_order": {"agree": 11, "disagree": 0, "too_close_to_tell": 17}, "mean_difference": -0.825, "mean_absolute_difference_as_percent_of_the_mean_size": 4.5, "mean_absolute_difference_in_changes_between_members_as_percent_of_their_mean_size": 31.5}, "RPBE against r2SCAN": {"on_each_member's_sign": {"agree": 8, "disagree": 0}, "on_each_pair's_order": {"agree": 12, "disagree": 0, "too_close_to_tell": 16}, "mean_difference": -0.262, "mean_absolute_difference_as_percent_of_the_mean_size": 2.0, "mean_absolute_difference_in_changes_between_members_as_percent_of_their_mean_size": 21.3}}}]}